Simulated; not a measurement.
{"formula": "Ga2AtBr", "space_group": "C2/m", "property": "orbital make-up of the electronic states", "method": {"name": "r²SCAN+rVV10, with Löwdin's projections of the states", "program": "our DFT code", "known_error": "In our tests on 61 crystals, our DFT code and VASP agreed within 0.05 eV on a centre and 1 point on a share nine times in ten, but another choice of orbitals often changes a share by 10 to 60% of itself, and typically moves a centre by 0.1 eV, or by 0.3 for an early metal's d and 0.7 for a metal's p."}, "notes": ["Our DFT code projects the states on free atoms' orbitals, made orthogonal by Löwdin's method, and our own script averages over energy, so counts and shares are approximate.", "A shell's centre is the mean energy of the middle 80% of its filled states, over all its element's atoms, and its marks are the means around their 10% and 90% points. Its count includes its share of the bonds, so a formally empty shell has one too.", "Energies are from the valence-band top, and states are counted down to −17 eV. A shell may have gaps between its marks, so its centre is a mean and needn't be a level. Weight in a distant band can pull a mark far out, and the centre too.", "The shares of the highest filled and the lowest empty state are means over any states that are degenerate with them. Those within 0.3 eV can differ, since a flatter band nearby can outweigh that state.", "The rest of the states lies in shells that aren't named, such as most elements' outer s, or in no orbital, as between the atoms.", "These states are calculated without spin–orbit coupling, which would split At 6p and Br 4p, and could mix or swap the make-up of the band edges.", "The remaining notes are on the crystal's structure and ground state.", "Nearly all the compounds of At from which the hull is built are copies of like elements' compounds, so a missing competing phase is likelier than usual.", "Spin–orbit coupling, left out unless a result names it, is strong in At. In our r²SCAN tests it raised four astatides' formation energies by 0.2 eV per At atom, lowered KAtF₄'s by as much, and narrowed the astatides' gaps by up to 0.9 eV.", "The ground state's two gaps alone don't show whether spin–orbit coupling has inverted the bands.", "With spin–orbit coupling a gap in r²SCAN+rVV10 is usually too narrow, unless the bands are inverted, so it needn't be nearer the real one than the gap without."], "caution": "The crystal's structure or ground state is in some doubt; see the notes after the results.", "values": {"filled_shells": {"Ga 4s": {"electrons_per_atom": 1.2, "centre_eV": -6.84, "lower_mark_eV": -9.1, "upper_mark_eV": -2.6}, "Ga 4p": {"electrons_per_atom": 1.7, "centre_eV": null, "lower_mark_eV": null, "upper_mark_eV": -1.4}, "At 6p": {"electrons_per_atom": 5.1, "centre_eV": -2.88, "lower_mark_eV": -5.1, "upper_mark_eV": -1.7}, "Br 4p": {"electrons_per_atom": 5.3, "centre_eV": -4.34, "lower_mark_eV": -6.6, "upper_mark_eV": -2.9}}, "shares_within_0.3_eV_of_the_valence_band_top_percent": {"Ga 4p": 52, "At 6p": 42, "Ga 4s": 4, "Br 4p": 1, "the rest": 1}, "shares_within_0.3_eV_of_the_conduction_band_bottom_percent": {"Ga 4p": 64, "Ga 4s": 17, "Br 4p": 4, "At 6p": 3, "the rest": 13}, "shares_of_the_highest_filled_state_percent": {"Ga 4p": 56, "At 6p": 40, "Br 4p": 3, "the rest": 1}, "shares_of_the_lowest_empty_state_percent": {"Ga 4p": 79, "Br 4p": 3, "At 6p": 1, "the rest": 17}}, "structure": {"cell": {"a": 8.748, "b": 4.594, "c": 14.344, "beta": 103.89}, "sites": [["Ga", "4i", 0.2015, 0, 0], ["Ga", "4i", 0.2949, 0, 0.4997], ["At", "4i", 0.4375, 0, 0.3407], ["Br", "4i", 0.0523, 0, 0.1329]], "relaxed_in": "r²SCAN+rVV10", "starting_structure": "a guess, made by putting other elements into another crystal's structure, with its cell estimated from like compounds, by learned potentials and a fit to DFT's volumes"}, "ground_state": {"method": "r²SCAN+rVV10", "program": "our DFT code", "energy_above_hull_meV_per_atom": 18, "magnetic_order": "none"}, "notes_on_the_results": {"notes": ["Part of Ga 4p lies far down, among the s bands, which pull its lower mark down to −11.9 eV, and can pull its centre too, which comes out at −4.27 eV, so neither is given as a value.", "The remaining notes are on the crystal's structure and ground state.", "The crystal's relaxation began in space group P-1 with 8 atoms in the primitive cell, and ended within 0.03 Å of the higher symmetry of space group C2/m.", "In r²SCAN+rVV10, a gap as narrow as this crystal's is often half the real one, or less."]}, "run_times": {"this_property": ["Our DFT code, r²SCAN+rVV10 single point with density of states (8 atoms, 147 k-points, 728-point k-mesh for the density of states): 72 s on 16 vCPUs (Intel Xeon)."]}}